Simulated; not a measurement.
{"film": "amorphous In–Ga–Zn oxide (In:Ga:Zn = 1:2:1)", "defect": "an added N₂ molecule", "series": "N₂ molecules in amorphous In–Ga–Zn oxide (In:Ga:Zn = 1:2:1), from site to site", "method": "Plane-wave PAW DFT in our DFT code, at the one k-point (¼, ¼, ¼) and at the film's own fixed lattice. r²SCAN found the structures, with the middle of a smooth cutoff at 330 eV in the searches and then at 540 eV. HSE06, DD-PBE0 and HISS are single points at those structures, at 510 eV. DD-PBE0 has 1/ε∞ = 0.287 of exact exchange, by the film's calculated ε∞, and HISS is a double range-separated hybrid. An even number of electrons was relaxed without spin, and then tested for a lower magnetic state in r²SCAN, but not in the hybrids. \"HSE06, relaxed\" is no single point, but has each structure converged again in HSE06. At each charge DFT relaxed starting structures about the site. Where a first round of those gave a form of the wanted sort, with an even number of electrons, a learned potential proposed more. The lowest form of that sort was taken, which needn't be the lowest in the cell. Where hops were searched, it then settled, step by step, into any lower minimum that it reaches with its charge kept, either over less than 0.2 eV or, if that minimum is no hop away, by a way no higher than its lowest hop. The film wasn't annealed about it. Only whole, neutral N₂ was searched. The first starts lay within about 3.5 Å of the chosen O, and were followed wherever they relaxed to. No dispersion correction was added, which would lower a molecule's energy in the film. Its turning and rattling are treated as harmonic vibrations, which is crude in a wide void. A formation energy counts from the free molecule at rest. The edges are from a 2×2×2 mesh through Γ. Electrons that spread over more than a quarter of the atoms are the band's, and give no value. Atoms' charges and spins, lengths and harmonic wavenumbers are r²SCAN's, the last with all but the defect's own atoms held. A free energy adds the ideal gases, those atoms' modes and an O₂'s spin states, less the chosen O's three modes for each O of the film that those atoms include or replace, and no other change in the film's vibrations or edges. To see whether the glass itself had relaxed, each of r²SCAN's forms was undone and relaxed, which can miss a gain. A form one hop away wasn't, and may include one. It's the end of a hop that was recorded, and others may end lower. In, Ga and Zn count as bonded to O, F or N within 2.65, 2.35 and 2.5 Å, and to Cl within 0.35 more. Two anions are bonded within 2.1 Å, or 2.3 with Cl. A metal's count of O leaves out an added O₂. Its bond to O is broken or made if it passes that length by 0.15 Å on both sides. Coordinates are in Å from the middle of the defect's anions, or from the O that has most of a lone hole, as are a form's distances to the chosen site and to other forms. The film's change leaves out any atom that is added or taken out, with its bonds.", "film's_making": "The film is modelled by 8 cubic, periodic and stoichiometric cells of 171 atoms, with no surface and no hydrogen of their own. A learned potential cooled each from a melt, at 10 K/ps from 1,900 to 700 K, at no pressure. r²SCAN relaxed the cells to zero pressure, though a cube keeps a shear stress of about 1 GPa, and aged them: it put a vacancy (neutral, and +2) or a proton at each O, or a hydride beside each metal atom, relaxed, undid that and relaxed again, and kept any form that was over 0.04 eV lower with no O–O or metal–metal bond. A wider search can still find lower ones. A sputtered or ALD film isn't made so, and its structure may differ.", "known_errors": "At 30 sites of ten such defects in three compositions, r²SCAN's search was repeated with up to twice the starts and other random shakes. Of their 55 forms, 51 kept their energy within 0.05 eV. The other four differed by 0.3 to 0.5 eV (20 to 35% of r²SCAN's mean gap), two each way, so a search can miss a lower form. In cells four times as large, relaxed again in r²SCAN at the lower cutoff and with no new search, 55 formation energies moved by 0.13 eV, and 39 levels by 0.12 (root mean squares; both about 9% of that gap). Those of charged added O, of two holes and of two trapped electrons moved by up to 0.5. At the same structures, 16 r²SCAN levels differed in VASP by 0.04 eV, and 47 formation energies by 0.08 (root mean squares; 3 and 6% of that gap).", "lab_check": "No energy or level of this defect in an amorphous film was compared with a measurement, so those and their trends with composition are unchecked.", "cell": {"atoms": "In18 Ga36 Zn18 O99", "side_Å": 13.02, "film's_density_g/cm³": 5.66}, "site": "cell 6, site 122, an O that was chosen beside its cell's widest void", "cell's_gap_eV": {"r²SCAN": 1.63, "HSE06": 2.75, "DD-PBE0": 3.81, "HISS": 3.72, "HSE06, relaxed": 2.82}, "charges": [{"charge": "0", "starting_structures": "27", "it_is": "an N₂ molecule", "bonds": ["N–N at 1.093 Å"], "its_anions": [{"atom": "N", "its_metals_(and_how_many_O_each_has)": "none", "Bader_charge_e": 0.05}, {"atom": "N", "its_metals_(and_how_many_O_each_has)": "In at 2.50 Å (5 O)", "Bader_charge_e": -0.12}], "from_the_chosen_site_Å": 2.67, "film's_change": {"furthest_move": "O by 0.22 Å"}, "atoms_within_3.5_Å_xyz": "N 0.03 0.13 0.53; N -0.03 -0.13 -0.53; O -2.37 -0.38 1.53; O 0.69 2.73 0.61; O 1.66 -1.67 1.69; O 2.64 1.22 -0.17; O -0.63 -2.92 0.31; Ga -2.29 -1.89 0.44; In -0.14 -0.04 -3.03; Zn 1.44 2.45 -1.21; O -0.10 1.98 -2.39; O -2.20 -1.72 -1.39; Ga 2.08 1.87 1.45; Ga 1.10 -3.16 0.81", "its_own_atoms'_wavenumbers_cm⁻¹": [2397, 259, 226, 214, 165, 137], "formation_energy_eV": {"r²SCAN": 0.47, "HSE06": 0.79, "DD-PBE0": 0.74, "HISS": 0.6, "HSE06, relaxed": 0.79}, "to_add_for_a_free_energy_eV": {"against": "1 bar of N₂", "100 °C": 0.61}}], "note_on_the_runs": "A run of rough relaxations has up to four, with the time of all and the steps of the longest.", "run_times": ["rough r²SCAN relaxations of a search, in our DFT code, 8 runs (171 to 173 atoms): 106 to 2,386 s each on 4 vCPUs (AMD EPYC, Intel Xeon).", "relaxations with a learned potential, and not DFT (173 atoms): 8 s on one shared H100.", "r²SCAN relaxation and single point, in our DFT code, 2 runs (171 to 173 atoms): 286 to 464 s each on 8 vCPUs (AMD EPYC, Intel Xeon).", "single points in HSE06, DD-PBE0, HISS, with the search for lower states, in our DFT code (173 atoms): 52 s on one H100.", "HSE06 relaxation and single point, in our DFT code (173 atoms): 34 s on one H100.", "r²SCAN force constants by finite differences, in our DFT code, 2 runs (171 to 173 atoms): 324 to 397 s each on 8 vCPUs (AMD EPYC, Intel Xeon).", "the molecule N₂ in each method, with its modes, in our DFT code (2 atoms): 206 s on 8 vCPUs (AMD EPYC).", "rough r²SCAN relaxations of a search, in our DFT code (171 atoms): 49 s on 8 vCPUs (AMD EPYC).", "single points in HSE06, DD-PBE0, HISS, with the search for lower states, in our DFT code (171 atoms): 40 s on one H200.", "HSE06 relaxation and single point, in our DFT code (171 atoms): 26 s on one H200.", "single points in r²SCAN, HSE06, DD-PBE0, HISS, with the search for lower states, in our DFT code (171 atoms): 139 s on one H200.", "single points in HSE06, with the search for lower states, in our DFT code (171 atoms): 38 s on one H200."]}